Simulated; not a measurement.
{"material": "amorphous Ge₂₉Si₉Te₄₇.₇Se₁₄.₃", "family": "chalcogenide glasses", "design": {"Ge": 29, "As": 0, "Sb": 0, "Si": 9, "Ga": 0, "chalcogens": {"Te": 77, "Se": 23}}, "nominal_atomic_percent": {"Ge": 29, "Si": 9, "Te": 47.74, "Se": 14.26}, "method": "One small cell of this glass, which a learned potential quenched from the melt. r²SCAN-D3 in the DFT code relaxed the atoms without spin, in a cell whose volume the potential had set, and HSE06 was run on the result. A gap lies between a cell's highest filled and lowest empty levels at Γ. The gap without tail states leaves about four orbitals per hundred atoms out of each band. The formation energy is from the elements' crystals, with no correction. The quench is many orders of magnitude faster than any real melt's, and the glass has no hydrogen or pores, so a deposited film may be denser or lighter. This composition may crystallise or unmix when it is really melted. In tests r²SCAN-D3 lowered the potential's resting cells by 20 to 75 meV/atom, so the potential's structures are approximate.", "check_against_measurements": "None of these values has been checked against measurements.", "atoms_in_the_cell": {"Ge": 23, "Se": 11, "Si": 7, "Te": 38}, "shows_crystalline_order": false, "formation_energy_ev_per_atom": -0.017, "r2scan_gap_ev": 0.353, "r2scan_gap_without_tail_states_ev": 0.977, "hse06_gap_ev": 0.493, "hse06_gap_without_tail_states_ev": 1.299, "relaxation": {"converged": true, "steps": 9, "energy_change_ev": -2.235, "largest_force_left_ev_per_angstrom": 0.024}, "structure_from_the_learned_potential": {"cubic_cell_side_angstrom": 13.784, "positions_angstrom": {"Ge": [[7.401, 11.609, 5.662], [10.9, 3.914, 13.014], [0.572, 7.376, 6.663], [2.101, 7.566, 10.326], [6.895, 0.131, 1.542], [10.379, 11.099, 3.458], [11.073, 6.871, 4.496], [4.095, 6.574, 1.824], [11.094, 5.322, 8.075], [8.419, 2.765, 4.122], [1.29, 1.685, 3.959], [3.927, 6.922, 5.744], [13.709, 1.963, 10.823], [7.9, 7.963, 8.704], [11.956, 3.679, 3.096], [13.489, 12.678, 1.508], [6.81, 8.456, 3.454], [11.828, 11.404, 10.253], [11.49, 8.969, 7.491], [6.221, 8.478, 13.014], [0.605, 9.594, 13.112], [4.766, 0.469, 4.985], [13.168, 0.032, 7.494]], "Se": [[2.568, 7.696, 3.588], [1.648, 5.244, 5.938], [9.463, 6.752, 10.253], [13.198, 5.922, 2.698], [2.993, 1.817, 5.782], [8.014, 3.468, 10.801], [10.973, 0.897, 8.152], [9.706, 7.224, 6.816], [13.017, 6.94, 8.602], [8.566, 3.264, 6.478], [7.297, 6.156, 13.408]], "Si": [[1.448, 5.674, 3.677], [5.138, 6.006, 10.123], [0.442, 13.219, 12.983], [7.155, 1.925, 12.256], [9.146, 7.275, 12.423], [10.554, 2.157, 6.305], [6.397, 4.805, 11.728]], "Te": [[11.149, 6.548, 13.746], [1.711, 1.604, 12.703], [12.869, 8.934, 5.113], [6.085, 5.915, 3.609], [9.847, 11.362, 6.636], [13.643, 11.372, 8.39], [13.457, 13.378, 4.921], [0.503, 10.172, 1.854], [9.328, 11.16, 9.398], [2.858, 5.025, 9.878], [1.982, 11.492, 11.965], [9.468, 4.737, 2.762], [5.119, 9.371, 1.456], [5.969, 2.084, 3.175], [1.119, 1.673, 8.554], [12.591, 2.461, 0.783], [5.263, 12.828, 13.546], [2.599, 8.788, 7.361], [8.828, 1.32, 0.253], [12.464, 3.791, 6.066], [4.85, 8.494, 10.662], [9.518, 8.534, 2.933], [12.52, 4.247, 10.869], [10.949, 12.016, 0.993], [2.684, 0.103, 2.097], [6.086, 9.375, 5.839], [10.286, 0.88, 4.126], [7.719, 11.833, 3.023], [12.076, 13.721, 11.614], [8.513, 9.695, 12.71], [1.725, 7.271, 13.039], [12.11, 9.365, 11.862], [6.321, 13.588, 6.944], [2.684, 4.105, 2.229], [6.322, 5.842, 7.94], [3.76, 12.108, 3.893], [5.086, 3.152, 13.064], [6.497, 13.526, 11.19]]}}, "structure_relaxed_by_dft": {"cubic_cell_side_angstrom": 13.784, "positions_angstrom": {"Ge": [[7.48, 11.357, 5.822], [10.966, 3.73, 13.196], [0.639, 7.455, 6.769], [2.082, 7.793, 10.668], [7.019, 0.119, 1.427], [10.259, 11.192, 3.284], [11.058, 6.999, 4.471], [4.26, 6.52, 1.626], [11.264, 5.181, 7.987], [8.481, 2.514, 4.01], [1.511, 1.853, 4.188], [3.939, 7.026, 5.607], [13.654, 1.79, 10.707], [7.82, 7.78, 8.44], [11.826, 4.057, 3.004], [13.166, 12.806, 1.663], [6.937, 8.42, 3.391], [11.735, 11.371, 10.388], [11.29, 8.883, 7.662], [6.349, 8.644, 12.847], [0.512, 9.553, 13.411], [4.884, 0.232, 5.16], [13.202, 0.028, 7.427]], "Se": [[2.65, 7.786, 3.23], [1.614, 5.435, 5.795], [9.508, 6.585, 10.124], [13.092, 6.221, 2.718], [3.32, 1.819, 5.927], [7.981, 3.536, 10.739], [11.044, 0.955, 8.071], [9.701, 7.022, 6.815], [13.186, 6.659, 8.636], [8.553, 2.97, 6.399], [7.28, 6.326, 13.249]], "Si": [[1.455, 5.838, 3.501], [5.058, 6.027, 9.961], [0.313, 13.126, 13.177], [7.117, 2.041, 12.267], [9.284, 7.208, 12.24], [10.608, 2.043, 6.133], [6.347, 4.887, 11.599]], "Te": [[11.241, 6.444, 13.599], [1.63, 1.463, 12.648], [12.829, 8.968, 5.352], [6.168, 5.863, 3.546], [10.012, 11.319, 6.736], [13.438, 11.4, 8.477], [13.424, 13.396, 4.893], [0.132, 10.281, 2.039], [9.242, 11.151, 9.458], [2.728, 5.197, 10.129], [1.81, 11.398, 12.142], [9.231, 4.826, 2.876], [5.214, 9.393, 1.223], [5.96, 1.881, 3.183], [1.24, 1.555, 8.517], [12.933, 2.806, 0.995], [4.886, 13.467, 13.661], [2.709, 8.874, 7.261], [8.901, 1.73, 0.239], [12.414, 3.783, 5.684], [4.96, 8.553, 10.527], [9.631, 8.535, 2.695], [12.416, 4.041, 10.948], [10.644, 12.241, 0.86], [2.664, 0.181, 2.297], [6.306, 9.026, 6.027], [10.5, 0.767, 3.946], [7.638, 11.888, 3.207], [11.961, 13.692, 11.718], [8.809, 9.665, 12.678], [1.711, 7.285, 13.272], [12.165, 9.183, 11.812], [6.334, 13.258, 7.169], [2.67, 4.064, 2.317], [6.175, 5.648, 7.785], [3.64, 12.054, 3.974], [5.01, 3.266, 12.969], [6.552, 13.504, 11.432]]}}, "run_times": ["a learned potential's quench at 0.5 K/ps in LAMMPS, 4 melts to a run, 4 runs (400 atoms): 4,224 to 4,235 s each on 4 vCPUs (AMD EPYC).", "a learned potential's quench of 6 small cells in LAMMPS (79 atoms): 141 s on 4 vCPUs (AMD EPYC).", "r²SCAN-D3 relaxation, 6 runs (78 to 80 atoms): 131 to 231 s each on 16 vCPUs (AMD EPYC, Intel Xeon).", "r²SCAN-D3 single point, 6 runs (78 to 80 atoms): 9 to 14 s each on 16 vCPUs (AMD EPYC, Intel Xeon).", "HSE06 single point, 6 runs (78 to 80 atoms): 26 to 69 s each on 16 vCPUs (AMD EPYC, Intel Xeon)."]}